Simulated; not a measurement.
{"material": "amorphous Si₅₅Y₃₁Al₁₄ oxynitride with 31% N", "family": "silicate, aluminate and oxynitride glasses", "design": {"Al": 14, "Mg": 0, "Sr": 0, "La": 0, "Y": 31, "Sc": 0, "Ta": 0, "Ti": 0, "nitrogen": 31}, "nominal_atomic_percent": {"Si": 21.68, "Y": 12.22, "Al": 5.52, "O": 41.8, "N": 18.78}, "method": "One small cell of this glass, which a learned potential quenched from the melt. r²SCAN in the DFT code relaxed the atoms without spin, in a cell whose volume the potential had set, and HSE06 was run on the result. A gap lies between a cell's highest filled and lowest empty levels at Γ, so tail and defect states count. The formation energy is from the elements' crystals and O₂ and N₂ molecules, with no correction. The quench is many orders of magnitude faster than any real melt's, and the glass has no hydrogen or pores, so a deposited film may be denser or lighter. This composition may crystallise, unmix or lose nitrogen when it is really melted.", "check_against_measurements": "None of these values has been checked against measurements.", "atoms_in_the_cell": {"Al": 4, "N": 14, "O": 34, "Si": 17, "Y": 10}, "shows_crystalline_order": false, "formation_energy_ev_per_atom": -2.639, "r2scan_gap_ev": 4.131, "hse06_gap_ev": 5.074, "relaxation": {"converged": true, "steps": 7, "energy_change_ev": -0.096, "largest_force_left_ev_per_angstrom": 0.04}, "structure_from_the_learned_potential": {"cubic_cell_side_angstrom": 10.07, "positions_angstrom": {"Al": [[6.075, 1.03, 9.019], [4.33, 0.827, 6.328], [7.52, 0.243, 1.617], [2.35, 3.319, 6.526]], "N": [[7.409, 10.061, 9.838], [0.45, 4.336, 0.449], [6.104, 8.425, 4.805], [7.69, 5.076, 9.539], [4.764, 7.806, 0.106], [1.242, 2.651, 7.876], [10.065, 9.512, 0.494], [5.038, 6.784, 2.794], [8.911, 0.916, 2.773], [2.478, 6.556, 1.063], [1.649, 7.984, 7.895], [1.437, 1.822, 0.478], [4.269, 9.312, 2.423], [1.472, 0.148, 2.923]], "O": [[7.458, 2.237, 4.85], [9.479, 0.583, 8.041], [9.489, 8.506, 3.775], [6.107, 2.745, 9.594], [0.15, 5.68, 3.292], [6.65, 1.795, 2.223], [2.524, 9.489, 0.473], [9.638, 7.233, 6.297], [9.043, 4.611, 5.34], [9.097, 6.735, 0.738], [2.165, 7.777, 5.177], [6.87, 8.807, 2.209], [2.713, 4.097, 9.67], [5.511, 4.709, 7.895], [4.704, 0.582, 10.045], [7.55, 3.221, 7.453], [8.928, 8.251, 8.509], [2.633, 4.173, 2.218], [0.026, 5.869, 8.496], [7.504, 5.836, 3.457], [4.812, 5.212, 0.61], [5.654, 5.837, 5.335], [5.79, 0.82, 7.287], [3.086, 9.851, 7.011], [9.784, 0.49, 5.304], [3.928, 2.561, 6.318], [5.508, 4.064, 3.533], [1.304, 3.239, 5.078], [2.609, 5.045, 6.759], [8.74, 3.533, 2.936], [3.369, 1.842, 2.665], [3.907, 0.333, 4.735], [4.176, 7.484, 6.823], [6.733, 7.559, 7.234]], "Si": [[4.235, 6.603, 1.259], [5.884, 5.624, 3.676], [0.099, 7.35, 7.838], [1.304, 3.129, 9.502], [4.165, 9.303, 0.684], [9.96, 10.059, 3.754], [3.304, 0.359, 3.279], [5.645, 7.371, 6.045], [5.597, 8.416, 3.161], [2.05, 4.947, 0.943], [9.291, 5.399, 9.883], [1.273, 0.312, 1.151], [8.965, 9.755, 9.303], [7.863, 2.153, 3.288], [8.83, 4.957, 3.78], [6.768, 3.976, 8.704], [2.706, 8.276, 6.594]], "Y": [[4.813, 3.117, 1.56], [1.205, 2.784, 2.9], [0.495, 7.573, 2.003], [1.068, 5.836, 5.377], [1.597, 0.347, 8.492], [3.72, 5.839, 8.514], [5.891, 3.539, 5.921], [8.21, 8.793, 5.803], [6.999, 7.34, 9.574], [9.37, 2.475, 6.416]]}}, "structure_relaxed_by_dft": {"cubic_cell_side_angstrom": 10.07, "positions_angstrom": {"Al": [[6.065, 1.013, 9.019], [4.33, 0.808, 6.337], [7.528, 0.268, 1.631], [2.349, 3.288, 6.525]], "N": [[7.402, 10.065, 9.855], [0.468, 4.334, 0.471], [6.057, 8.446, 4.82], [7.697, 5.037, 9.543], [4.777, 7.832, 0.112], [1.239, 2.643, 7.877], [0.006, 9.478, 0.488], [5.068, 6.811, 2.769], [8.913, 0.943, 2.785], [2.492, 6.564, 1.041], [1.652, 7.944, 7.91], [1.409, 1.803, 0.465], [4.285, 9.353, 2.424], [1.474, 0.176, 2.919]], "O": [[7.444, 2.276, 4.842], [9.47, 0.569, 8.057], [9.514, 8.52, 3.751], [6.088, 2.74, 9.571], [0.158, 5.691, 3.305], [6.661, 1.827, 2.205], [2.521, 9.481, 0.49], [9.661, 7.212, 6.308], [9.081, 4.616, 5.363], [9.076, 6.714, 0.732], [2.201, 7.755, 5.182], [6.89, 8.856, 2.269], [2.732, 4.079, 9.689], [5.51, 4.748, 7.906], [4.677, 0.618, 10.044], [7.514, 3.219, 7.434], [8.921, 8.228, 8.524], [2.647, 4.199, 2.237], [0.013, 5.851, 8.506], [7.529, 5.855, 3.509], [4.82, 5.232, 0.587], [5.619, 5.84, 5.318], [5.778, 0.777, 7.299], [3.072, 9.84, 7.015], [9.77, 0.481, 5.302], [3.944, 2.545, 6.347], [5.54, 4.092, 3.485], [1.297, 3.194, 5.077], [2.595, 5.015, 6.765], [8.756, 3.557, 2.951], [3.375, 1.868, 2.666], [3.871, 0.352, 4.745], [4.177, 7.477, 6.864], [6.75, 7.523, 7.197]], "Si": [[4.25, 6.618, 1.243], [5.905, 5.651, 3.662], [0.095, 7.327, 7.853], [1.324, 3.117, 9.5], [4.164, 9.326, 0.689], [9.964, 0.008, 3.749], [3.301, 0.379, 3.279], [5.621, 7.371, 6.043], [5.595, 8.443, 3.165], [2.065, 4.956, 0.945], [9.294, 5.367, 9.896], [1.264, 0.305, 1.152], [8.948, 9.737, 9.312], [7.859, 2.19, 3.283], [8.846, 4.963, 3.81], [6.755, 3.968, 8.693], [2.699, 8.266, 6.611]], "Y": [[4.813, 3.111, 1.526], [1.21, 2.792, 2.861], [0.481, 7.562, 1.966], [1.098, 5.841, 5.366], [1.574, 0.315, 8.505], [3.668, 5.845, 8.506], [5.874, 3.562, 5.902], [8.228, 8.742, 5.748], [6.989, 7.281, 9.529], [9.362, 2.481, 6.401]]}}, "run_times": ["a learned potential's quench at 7 K/ps in LAMMPS, 4 melts to a run, 4 runs (398 to 401 atoms): 4,342 to 6,537 s each on 4 vCPUs (AMD EPYC).", "a learned potential's quench of 6 small cells in LAMMPS (81 atoms): 298 s on 4 vCPUs (AMD EPYC).", "r²SCAN relaxation, 6 runs (79 to 81 atoms): 33 to 61 s each on 16 vCPUs (AMD EPYC, Intel Xeon).", "r²SCAN single point, 6 runs (79 to 81 atoms): 7 to 11 s each on 16 vCPUs (AMD EPYC, Intel Xeon).", "HSE06 single point, 6 runs (79 to 81 atoms): 18 to 30 s each on 16 vCPUs (AMD EPYC, Intel Xeon)."]}